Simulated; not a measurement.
{"material": "amorphous Mg₅₅Al₃₃Ti₇Si₅ oxide", "family": "silicate, aluminate and oxynitride glasses", "design": {"Al": 33, "Mg": 55, "Sr": 0, "La": 0, "Y": 0, "Sc": 0, "Ta": 0, "Ti": 7, "nitrogen": 0}, "nominal_atomic_percent": {"Mg": 24.07, "Al": 14.44, "Ti": 3.06, "Si": 2.19, "O": 56.24}, "method": "One small cell of this glass, which a learned potential quenched from the melt. r²SCAN in the DFT code relaxed the atoms without spin, in a cell whose volume the potential had set, and HSE06 was run on the result. A gap lies between a cell's highest filled and lowest empty levels at Γ, so tail and defect states count. The formation energy is from the elements' crystals and O₂ and N₂ molecules, with no correction. The quench is many orders of magnitude faster than any real melt's, and the glass has no hydrogen or pores, so a deposited film may be denser or lighter. This composition may crystallise or unmix when it is really melted.", "check_against_measurements": "None of these values has been checked against measurements.", "atoms_in_the_cell": {"Al": 12, "Mg": 19, "O": 45, "Si": 2, "Ti": 2}, "shows_crystalline_order": false, "formation_energy_ev_per_atom": -2.962, "r2scan_gap_ev": 2.583, "hse06_gap_ev": 3.964, "relaxation": {"converged": true, "steps": 7, "energy_change_ev": -0.095, "largest_force_left_ev_per_angstrom": 0.029}, "structure_from_the_learned_potential": {"cubic_cell_side_angstrom": 9.777, "positions_angstrom": {"Al": [[9.423, 6.536, 3.575], [7.683, 6.751, 5.56], [2.751, 6.163, 3.463], [6.546, 3.603, 1.741], [9.455, 6.813, 8.113], [6.454, 6.649, 8.596], [0.381, 9.272, 2.058], [3.579, 1.626, 9.417], [5.343, 0.98, 1.707], [8.455, 9.417, 6.731], [4.762, 7.978, 6.398], [7.641, 9.225, 0.052]], "Mg": [[3.138, 8.525, 1.38], [5.509, 3.667, 7.476], [6.077, 0.898, 7.182], [3.208, 1.203, 6.61], [3.582, 9.474, 4.072], [8.188, 4.213, 8.861], [8.862, 3.803, 3.64], [1.195, 7.979, 5.898], [7.798, 6.201, 1.441], [4.151, 4.528, 0.601], [0.755, 4.857, 5.921], [2.069, 3.34, 2.065], [7.592, 9.125, 3.966], [0.632, 0.311, 8.628], [5.555, 6.473, 3.47], [6.177, 1.818, 4.536], [8.488, 1.718, 1.768], [0.926, 6.099, 1.058], [1.986, 3.529, 8.208]], "O": [[4.106, 0.276, 0.655], [1.291, 6.401, 4.455], [7.1, 7.561, 0.2], [4.933, 7.344, 8.047], [3.854, 5.071, 4.337], [9.31, 5.225, 2.393], [9.217, 0.321, 3.308], [3.059, 7.536, 6.394], [7.276, 0.485, 5.568], [9.4, 1.105, 7.146], [7.305, 9.505, 8.135], [7.619, 7.19, 3.343], [2.244, 1.242, 8.288], [5.97, 5.267, 1.907], [5.081, 2.712, 1.34], [1.902, 0.285, 5.217], [7.368, 2.878, 6.973], [4.738, 1.991, 8.13], [3.459, 4.986, 8.491], [7.807, 6.616, 7.363], [8.729, 5.424, 5.008], [2.427, 3.661, 6.209], [0.051, 8.486, 7.719], [2.682, 2.661, 3.856], [7.872, 3.222, 0.671], [3.761, 7.598, 3.117], [8.841, 8.158, 5.424], [5.945, 7.124, 5.378], [0.408, 7.584, 2.262], [5.233, 0.508, 3.38], [9.76, 3.678, 7.619], [0.394, 2.544, 2.577], [1.142, 6.166, 7.359], [9.217, 5.888, 9.558], [9.623, 2.736, 5.164], [6.26, 4.924, 8.787], [2.333, 7.391, 9.709], [4.612, 9.694, 6.107], [9.378, 9.768, 0.526], [7.213, 2.838, 3.212], [6.952, 0.452, 1.285], [2.533, 5.264, 1.936], [2.697, 3.034, 0.282], [4.833, 2.913, 5.546], [1.963, 0.127, 2.546]], "Si": [[3.476, 3.61, 4.956], [8.951, 2.578, 6.676]], "Ti": [[1.015, 1.378, 3.953], [2.932, 6.667, 8.127]]}}, "structure_relaxed_by_dft": {"cubic_cell_side_angstrom": 9.777, "positions_angstrom": {"Al": [[9.408, 6.523, 3.583], [7.68, 6.739, 5.584], [2.757, 6.165, 3.455], [6.572, 3.591, 1.734], [9.428, 6.821, 8.143], [6.421, 6.642, 8.592], [0.389, 9.256, 2.053], [3.607, 1.631, 9.404], [5.348, 0.99, 1.703], [8.449, 9.426, 6.753], [4.734, 7.943, 6.398], [7.623, 9.22, 0.058]], "Mg": [[3.155, 8.549, 1.375], [5.573, 3.636, 7.417], [6.049, 0.845, 7.167], [3.222, 1.157, 6.612], [3.578, 9.482, 4.079], [8.168, 4.205, 8.836], [8.851, 3.798, 3.654], [1.165, 7.928, 5.919], [7.796, 6.202, 1.455], [4.206, 4.519, 0.594], [0.772, 4.879, 5.932], [2.095, 3.329, 2.054], [7.64, 9.118, 3.991], [0.657, 0.295, 8.648], [5.573, 6.458, 3.474], [6.174, 1.82, 4.509], [8.502, 1.714, 1.741], [0.902, 6.069, 1.081], [2.005, 3.515, 8.202]], "O": [[4.135, 0.279, 0.633], [1.286, 6.387, 4.441], [7.101, 7.545, 0.192], [4.897, 7.354, 8.062], [3.881, 5.084, 4.319], [9.283, 5.214, 2.412], [9.238, 0.326, 3.313], [3.035, 7.532, 6.382], [7.276, 0.492, 5.57], [9.405, 1.109, 7.175], [7.285, 9.508, 8.141], [7.611, 7.188, 3.374], [2.258, 1.237, 8.287], [5.995, 5.256, 1.901], [5.106, 2.715, 1.313], [1.929, 0.333, 5.198], [7.42, 2.92, 6.983], [4.738, 1.996, 8.088], [3.371, 5.064, 8.562], [7.793, 6.604, 7.383], [8.734, 5.421, 5.021], [2.45, 3.718, 6.215], [0.012, 8.496, 7.748], [2.683, 2.694, 3.856], [7.885, 3.212, 0.65], [3.773, 7.597, 3.107], [8.836, 8.156, 5.441], [5.932, 7.077, 5.406], [0.358, 7.572, 2.257], [5.19, 0.546, 3.372], [0.023, 3.684, 7.602], [0.412, 2.541, 2.563], [1.106, 6.224, 7.333], [9.212, 5.86, 9.568], [9.632, 2.709, 5.159], [6.209, 4.914, 8.779], [2.279, 7.477, 9.703], [4.617, 9.657, 6.088], [9.374, 0.003, 0.536], [7.234, 2.813, 3.195], [6.96, 0.444, 1.309], [2.53, 5.268, 1.934], [2.729, 3.038, 0.264], [4.844, 2.92, 5.525], [1.97, 0.097, 2.516]], "Si": [[3.486, 3.628, 4.956], [8.984, 2.58, 6.688]], "Ti": [[0.97, 1.404, 3.963], [2.887, 6.713, 8.15]]}}, "run_times": ["a learned potential's quench at 7 K/ps in LAMMPS, 4 melts to a run, 4 runs (400 to 402 atoms): 3,496 to 4,236 s each on 4 vCPUs (AMD EPYC).", "a learned potential's quench of 6 small cells in LAMMPS (80 atoms): 258 s on 4 vCPUs (AMD EPYC).", "r²SCAN relaxation, 6 runs (78 to 82 atoms): 31 to 88 s each on 16 vCPUs (AMD EPYC, Intel Xeon).", "r²SCAN single point, 6 runs (78 to 82 atoms): 6 to 10 s each on 16 vCPUs (AMD EPYC).", "HSE06 single point, 6 runs (78 to 82 atoms): 16 to 28 s each on 16 vCPUs (AMD EPYC)."]}